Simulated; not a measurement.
{"formula": "Sb4O7", "space_group": "P-1", "property": "elastic stiffness", "method": {"name": "r²SCAN, from the stresses under strains of about 1% with the atoms relaxed, at 0 K", "program": "dft", "known_error": "In our tests of r²SCAN on semiconductors and insulators without moments, the bulk modulus was typically 6% from the measured one (167 crystals), and the shear modulus 4%, mostly too high (57)."}, "notes": ["The constants are the independent ones, in Voigt's notation, with x along a and y in the plane of a and b.", "The first three moduli are a polycrystal's, as Hill's means of Reuss's and Voigt's bounds, and they give the sound speeds and the Debye temperature. The hydrostatic bulk modulus is a single crystal's, in the limit of zero pressure. The minimum conductivity is Cahill's estimate of what vibrations alone would carry in the same solid fully disordered, at high temperature, and isn't the crystal's.", "An elastically stable crystal can still have unstable vibrations.", "The values leave out spin–orbit coupling.", "The remaining notes are on the crystal's structure and ground state.", "The gap in r²SCAN is typically 20 to 30% too narrow, by our tests."], "caution": "The crystal's structure or ground state is in some doubt; see the notes after the results.", "values": {"bulk_modulus_GPa": 51.1, "shear_modulus_GPa": 40.6, "young_modulus_GPa": 96.2, "poisson_ratio": 0.19, "elastically_stable": true, "elastic_constants_GPa": {"C11": 103, "C12": 20.3, "C13": 30.4, "C22": 96.8, "C23": 34.2, "C33": 147, "C44": 50.7, "C55": 47.7, "C66": 36.0, "C14": 2.2, "C15": 1.6, "C16": -5.5, "C24": 17.4, "C25": 10.4, "C26": -6.2, "C34": 32.9, "C35": 21.2, "C36": 0.3, "C45": -10.2, "C46": 7.6, "C56": -3.8}, "density_g_per_cm3": 6.08, "hydrostatic_bulk_modulus_GPa": 44.8, "bulk_modulus_bounds_GPa": [44.8, 57.4], "shear_modulus_bounds_GPa": [36.8, 44.3], "universal_anisotropy_index": 1.3, "bulk_over_shear_modulus": 1.26, "young_moduli_along_x_y_z_GPa": [92.3, 80.9, 100], "linear_compressibilities_along_x_y_z_per_TPa": [6.5, 9.42, 6.41], "longitudinal_sound_speed_km_per_s": 4.16, "transverse_sound_speed_km_per_s": 2.58, "mean_sound_speed_km_per_s": 2.85, "debye_temperature_K": 345, "minimum_lattice_thermal_conductivity_W_per_m_K": 0.86}, "structure": {"cell": {"a": 6.633, "b": 7.424, "c": 7.396, "alpha": 68.09, "beta": 85.11, "gamma": 75.57}, "sites": [["Sb", "1a", 0, 0, 0], ["Sb", "1b", 0, 0, 0.5], ["Sb", "2i", 0.2444, 0.5354, 0.399], ["Sb", "2i", 0.2859, 0.5561, 0.8592], ["Sb", "2i", 0.4546, 0.0291, 0.2385], ["O", "2i", 0.0992, 0.712, 0.1505], ["O", "2i", 0.1133, 0.9416, 0.764], ["O", "2i", 0.2098, 0.7478, 0.5179], ["O", "2i", 0.2075, 0.1485, 0.3697], ["O", "2i", 0.2809, 0.0475, 0.0238], ["O", "2i", 0.4812, 0.3236, 0.1151], ["O", "2i", 0.4814, 0.4138, 0.7051]], "relaxed_in": "r²SCAN", "starting_structure": "a guess, made by putting other elements into another crystal's structure, and relaxing or resizing it with learned potentials"}, "ground_state": {"method": "r²SCAN", "program": "dft", "energy_above_hull_meV_per_atom": 44, "magnetic_order": "none"}, "notes_on_the_results": {"notes": ["The remaining notes are on the crystal's structure and ground state.", "Learned potentials relaxed some other structures of this formula and put them higher, and DFT didn't calculate them, so one may still be lower."]}, "run_times": {"this_property": ["r²SCAN relaxation in a fixed cell for the elastic constants, 13 runs (22 atoms, 60 k-points): from 17 s (3 steps) to 34 s (7 steps) on 16 vCPUs, summing to 5.8 min."]}}